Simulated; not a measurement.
{"formula": "Sr3ZnPdO6", "space_group": "R-3c", "property": "phonon spectrum", "method": {"name": "harmonic phonons by finite displacements in r²SCAN", "program": "The DFT code for the forces and phonopy 4.13 for the interpolation, with our own scripts for the force constants and sums", "known_error": "In our tests of r²SCAN on insulators without moments, the highest optical frequency at Γ, without any longitudinal shift, was typically 1.3% from the measured one (91 crystals) and the entropy at 298 K 1.2% (62), with nine in ten within about 6 and 4%, but one soft polar mode was 30% too low."}, "notes": ["The force constants are from frozen waves at 4 distinct wavevectors, on a superlattice that is at least 13 Å across.", "The LO–TO splitting is from Born charges and ε∞ found by perturbation theory with r²SCAN.", "The optical frequencies at Γ are without the shift of the longitudinal modes.", "The sums over the modes are given whether or not the crystal survives to each temperature, and leave out anharmonicity and thermal expansion.", "An instability between the calculated wavevectors could be missed, as could a weak one to a uniform strain.", "The Debye temperature is that of a Debye spectrum with the same mean frequency, and can lie far from the usual one, which rests on the sound waves.", "The dispersion's lines are in the reciprocal axes of the conventional cell, and run from Γ up to the wave that doubles the primitive cell. A point with * is interpolated, which is least sure for the lowest branches, and can make a real mode imaginary. At ζ = 0 the longitudinal modes have their shift for that direction.", "Wavevectors q are in the reciprocal axes of the conventional cell.", "The remaining notes are on the crystal's structure and ground state.", "The gap of an oxide of Zn, Cd, In or tetravalent Sn in r²SCAN is often half the real one."], "structure": {"cell": {"a": 9.607, "c": 11.12}, "sites": [["Sr", "18e", 0.3658, 0, 0.25], ["Zn", "6a", 0, 0, 0.25], ["Pd", "6b", 0, 0, 0], ["O", "36f", 0.0211, 0.1731, 0.3871]], "relaxed_in": "r²SCAN", "starting_structure": "a guess, made by putting other elements into another crystal's structure, and relaxing or resizing it with learned potentials"}, "values": {"has_imaginary_modes": false, "highest_frequency_cm-1": 640, "optical_frequencies_at_gamma_cm-1": [106, 106, 114, 119, 119, 121, 124, 129, 129, 131, 131, 136, 154, 154, 154, 154, 166, 167, 173, 173, 178, 178, 194, 194, 208, 208, 208, 214, 214, 222, 225, 225, 232, 276, 287, 287, 303, 335, 336, 336, 344, 344, 367, 367, 375, 375, 388, 391, 391, 431, 470, 524, 531, 531, 563, 565, 565, 568, 568, 583, 583, 598, 610], "highest_longitudinal_frequency_at_gamma_cm-1": 640, "frequencies_at_zone_boundary_cm-1": {"q = (0, 1/2, 1)": [52, 80, 88, 99, 100, 101, 107, 112, 112, 116, 125, 131, 132, 136, 140, 145, 150, 152, 156, 157, 162, 166, 172, 182, 182, 189, 197, 199, 205, 207, 212, 214, 222, 226, 235, 252, 272, 283, 301, 308, 322, 342, 343, 353, 357, 358, 378, 380, 388, 389, 395, 402, 435, 449, 531, 539, 551, 553, 558, 573, 584, 584, 600, 606, 612, 624], "q = (1/2, 0, 1/2)": [74, 74, 84, 84, 112, 112, 116, 116, 120, 120, 122, 122, 134, 134, 145, 145, 150, 150, 156, 156, 164, 164, 176, 176, 185, 185, 195, 195, 200, 200, 210, 210, 214, 214, 259, 259, 292, 292, 310, 310, 323, 323, 349, 349, 360, 360, 371, 371, 388, 388, 392, 392, 448, 448, 541, 541, 547, 547, 566, 566, 576, 576, 605, 605, 613, 613], "q = (0, 0, 3/2)": [98, 98, 98, 98, 110, 110, 113, 113, 113, 113, 132, 132, 132, 132, 138, 138, 157, 157, 157, 157, 166, 166, 176, 176, 176, 176, 193, 193, 200, 200, 201, 201, 201, 201, 242, 242, 307, 307, 322, 322, 322, 322, 352, 352, 352, 352, 375, 375, 384, 384, 384, 384, 443, 443, 550, 550, 550, 550, 578, 578, 598, 598, 598, 598, 608, 608]}, "dispersion_cm-1": {"(ζ, 0, 0)": {"ζ = 0": [0, 0, 0, 106, 106, 114, 119, 119, 121, 124, 129, 129, 131, 135, 136, 154, 154, 155, 155, 166, 167, 173, 173, 178, 184, 194, 208, 208, 209, 214, 214, 222, 225, 225, 232, 253, 276, 287, 287, 303, 335, 336, 344, 344, 348, 367, 368, 375, 375, 388, 391, 410, 431, 470, 524, 531, 538, 563, 565, 565, 568, 583, 583, 598, 610, 640], "ζ = 3/4*": [60, 82, 87, 88, 103, 103, 110, 113, 114, 117, 124, 127, 135, 137, 141, 148, 149, 152, 157, 160, 165, 168, 174, 175, 181, 185, 189, 193, 194, 206, 215, 221, 227, 231, 236, 245, 277, 286, 294, 309, 330, 334, 350, 354, 360, 365, 368, 383, 386, 389, 390, 402, 433, 451, 536, 537, 546, 555, 558, 574, 585, 591, 598, 606, 611, 620], "ζ = 3/2": [52, 80, 88, 99, 100, 101, 107, 112, 112, 116, 125, 131, 132, 136, 140, 145, 150, 152, 156, 157, 162, 166, 172, 182, 182, 189, 197, 199, 205, 207, 212, 214, 222, 226, 235, 252, 272, 283, 301, 308, 322, 342, 343, 353, 357, 358, 378, 380, 388, 389, 395, 402, 435, 449, 531, 539, 551, 553, 558, 573, 584, 584, 600, 606, 612, 624]}, "(ζ, ζ, 0)": {"ζ = 0": [0, 0, 0, 106, 106, 114, 119, 119, 121, 124, 129, 129, 131, 135, 136, 154, 154, 155, 155, 166, 167, 173, 173, 178, 184, 194, 208, 208, 209, 214, 214, 222, 225, 225, 232, 253, 276, 287, 287, 303, 335, 336, 344, 344, 348, 367, 368, 375, 375, 388, 391, 410, 431, 470, 524, 531, 538, 563, 565, 565, 568, 583, 583, 598, 610, 640], "ζ = 1/3*": [49, 73, 91, 104, 105, 107, 108, 112, 116, 119, 123, 129, 130, 139, 139, 142, 146, 150, 156, 156, 166, 172, 174, 175, 180, 186, 191, 204, 206, 215, 216, 219, 225, 230, 236, 245, 276, 290, 299, 299, 325, 341, 345, 351, 356, 357, 375, 375, 387, 390, 396, 400, 434, 456, 531, 538, 543, 558, 560, 568, 579, 585, 598, 599, 612, 629], "ζ = 1/2": [52, 80, 88, 99, 100, 101, 107, 112, 112, 116, 125, 131, 132, 136, 140, 145, 150, 152, 156, 157, 162, 166, 172, 182, 182, 189, 197, 199, 205, 207, 212, 214, 222, 226, 235, 252, 272, 283, 301, 308, 322, 342, 343, 353, 357, 358, 378, 380, 388, 389, 395, 402, 435, 449, 531, 539, 551, 553, 558, 573, 584, 584, 600, 606, 612, 624]}, "(0, 0, ζ)": {"ζ = 0": [0, 0, 0, 106, 106, 114, 119, 119, 121, 126, 129, 129, 131, 131, 137, 154, 154, 154, 154, 166, 167, 173, 173, 178, 178, 194, 194, 208, 208, 209, 214, 214, 222, 225, 225, 275, 287, 287, 301, 303, 335, 336, 336, 344, 344, 367, 367, 375, 375, 391, 391, 404, 431, 470, 531, 531, 563, 565, 565, 568, 568, 583, 583, 598, 610, 628], "ζ = 3/4*": [59, 59, 85, 85, 104, 104, 107, 110, 119, 119, 130, 131, 132, 132, 143, 143, 152, 152, 158, 158, 164, 164, 176, 180, 180, 184, 184, 192, 196, 196, 209, 214, 231, 231, 241, 259, 286, 291, 291, 313, 320, 320, 357, 357, 369, 369, 379, 379, 384, 389, 390, 390, 443, 444, 537, 537, 550, 550, 550, 576, 576, 602, 602, 603, 606, 614], "ζ = 3/2": [98, 98, 98, 98, 110, 110, 113, 113, 113, 113, 132, 132, 132, 132, 138, 138, 157, 157, 157, 157, 166, 166, 176, 176, 176, 176, 193, 193, 200, 200, 201, 201, 201, 201, 242, 242, 307, 307, 322, 322, 322, 322, 352, 352, 352, 352, 375, 375, 384, 384, 384, 384, 443, 443, 550, 550, 550, 550, 578, 578, 598, 598, 598, 598, 608, 608]}}, "density_of_states": {"bin_width_cm-1": 40, "percent_of_modes": [0, 2, 12, 15, 13, 9, 3, 6, 8, 10, 1, 2, 0, 7, 7, 5]}, "mean_frequency_cm-1": 288, "mean_frequency_by_element_cm-1": {"Sr": 148, "Zn": 152, "Pd": 273, "O": 383}, "debye_temperature_of_the_mean_frequency_K": 552, "widest_gap_cm-1": 54, "branch_groups": [{"branches": 52, "range_cm-1": [0, 410], "kinetic_energy_percent": {"O": 45, "Sr": 34, "Zn": 11}}, {"branches": 2, "range_cm-1": [431, 470], "kinetic_energy_percent": {"O": 95}}, {"branches": 12, "range_cm-1": [524, 640], "kinetic_energy_percent": {"O": 90}}], "zero_point_energy_meV_per_atom": 53.5, "vibrational_free_energy_meV_per_atom": {"50 K": 53, "100 K": 51, "200 K": 40, "298 K": 19, "600 K": -81, "1000 K": -272}, "vibrational_entropy_J_per_K_mol_atoms": {"50 K": 1.5, "100 K": 6.3, "200 K": 15.9, "298 K": 23.6, "600 K": 39.3, "1000 K": 51.7}, "isochoric_heat_capacity_J_per_K_mol_atoms": {"50 K": 3.9, "100 K": 10.3, "200 K": 17.5, "298 K": 20.7, "600 K": 23.7, "1000 K": 24.5}, "isochoric_specific_heat_at_298_K_J_per_g_K": 0.43, "mean_on_site_force_constant_N_per_m": {"Sr": 126, "Zn": 104, "Pd": 637, "O": 160}, "rms_displacement_along_one_axis_at_298_K_Å": {"Sr": 0.076, "Zn": 0.087, "Pd": 0.057, "O": 0.09}, "rms_displacement_along_one_axis_at_0_K_Å": {"Sr": 0.038, "Zn": 0.044, "Pd": 0.029, "O": 0.059}, "rms_displacement_by_axis_at_298_K_Å": {"Sr": {"c": 0.079, "perpendicular to c": 0.075}, "Zn": {"c": 0.071, "perpendicular to c": 0.093}, "Pd": {"c": 0.054, "perpendicular to c": 0.058}, "O": {"c": 0.093, "perpendicular to c": 0.089}}}, "ground_state": {"method": "r²SCAN", "program": "dft", "energy_above_hull_meV_per_atom": 0, "magnetic_order": "none"}, "notes_on_the_results": {"notes": ["The zone's boundary is listed only where a wave doubles the cell. The softest mode there has 53% of its kinetic energy on O and 47% on Sr. O moves furthest."]}, "run_times": {"this_property": ["r²SCAN single point (22 atoms, 128 k-points): 30 s on 4 vCPUs (AMD EPYC).", "r²SCAN single point, 56 runs: from 21 s (22 atoms, 128 k-points) to 69 s (44 atoms, 64 k-points) on 16 vCPUs (AMD EPYC), summing to 45 min.", "r²SCAN DFPT permittivity and Born charges with their ground state (22 atoms, 54 k-points, further k-points of its own for the field's response): 19 s on 16 vCPUs (AMD EPYC).", "phonopy, phonon spectrum and thermal properties from given force constants (22 atoms): 4 s on 4 vCPUs (AMD EPYC).", "phonopy, phonon density of states from given force constants (22 atoms): 2 s on 4 vCPUs (AMD EPYC).", "phonopy, phonon dispersion from given force constants (22 atoms): 2 s on 4 vCPUs (AMD EPYC).", "Together these used 12 vCPU-hours."]}}